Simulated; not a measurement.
{"series": "Whole layers on bare MgO(100)", "what_changes": "the metal", "about": "These values are gathered from the members' own records, and the series may have further members that aren't given here. A pair of members is compared in the methods that have both. The methods disagree on it if two put it in opposite orders, each by more than any stated margin, and it's otherwise too close to tell if one is within that margin. Signs are counted likewise. A percentage is null where the mean size is within the margin. Agreement between methods doesn't show that they're right.", "quantities": [{"quantity": "layer 1's energy per atom over the bulk metal, in eV", "methods_and_checks": ["Slab DFT in our DFT code, on pseudomorphic layers in the face's smallest cell, whose stacking r²SCAN+rVV10 chose and each method relaxed (VASP's values are single points). A negative first layer wets. This method missed our own mark against measurements. In r²SCAN+rVV10 the first layer's sign gave the observed growth in 29 of 35 pairs, and wrongly said 'wets' in 1 and 'does not wet' in 5, while guessing that metals alone are wetted gets 29. Most of the latter misses are cobalt's. Real growth needn't be in equilibrium, and no nitride or carbide was among those pairs. On twelve of their own faces, metals' layers, which should be zero, were within 0.04 eV of it (about 1% of their cohesive energies). The smallest cell can hold a layer that isn't stable. "], "members": [{"member": "Al", "note": "Its own record lists doubts.", "r²SCAN+rVV10": 0.94, "PBEsol": 0.86, "rev-vdW-DF2": 0.78}, {"member": "Au", "r²SCAN+rVV10": 1.1, "PBEsol": 1.12, "rev-vdW-DF2": 0.92}, {"member": "Co", "r²SCAN+rVV10": 2.25, "PBEsol": 2.72, "rev-vdW-DF2": 2.5}, {"member": "Cu", "r²SCAN+rVV10": 1.81, "PBEsol": 1.77, "rev-vdW-DF2": 1.56}, {"member": "Fe", "r²SCAN+rVV10": 2.13, "PBEsol": 2.53, "rev-vdW-DF2": 2.34}, {"member": "Hf", "r²SCAN+rVV10": 1.55, "PBEsol": 1.51, "rev-vdW-DF2": 1.5}, {"member": "Ir", "note": "Its own record lists doubts.", "r²SCAN+rVV10": 3.38, "PBEsol": 3.5, "rev-vdW-DF2": 3.35}, {"member": "Mg", "r²SCAN+rVV10": 0.46, "PBEsol": 0.43, "rev-vdW-DF2": 0.41}, {"member": "Mo", "r²SCAN+rVV10": 3.11, "PBEsol": 3.09, "rev-vdW-DF2": 2.97}, {"member": "Nb", "note": "Its own record lists doubts.", "r²SCAN+rVV10": 2.11, "PBEsol": 2.14, "rev-vdW-DF2": 2.08}, {"member": "Ni", "note": "Its own record lists doubts.", "r²SCAN+rVV10": 2.01, "PBEsol": 2.29, "rev-vdW-DF2": 2.09}, {"member": "Os", "r²SCAN+rVV10": 4.35, "PBEsol": 4.47, "rev-vdW-DF2": 4.26}, {"member": "Pt", "note": "Its own record lists doubts.", "r²SCAN+rVV10": 2.09, "PBEsol": 2.26, "rev-vdW-DF2": 2.08}, {"member": "Re", "r²SCAN+rVV10": 4.22, "PBEsol": 4.19, "rev-vdW-DF2": 4.01}, {"member": "Rh", "r²SCAN+rVV10": 2.36, "PBEsol": 2.6, "rev-vdW-DF2": 2.44}, {"member": "Ru", "note": "Its own record lists doubts.", "r²SCAN+rVV10": 3.12, "PBEsol": 3.49, "rev-vdW-DF2": 3.31}, {"member": "Ta", "r²SCAN+rVV10": 2.52, "PBEsol": 2.47, "rev-vdW-DF2": 2.39}, {"member": "Ti", "r²SCAN+rVV10": 1.16, "PBEsol": 1.41, "rev-vdW-DF2": 1.39}, {"member": "V", "note": "Its own record lists doubts.", "r²SCAN+rVV10": 1.69, "PBEsol": 2.5, "rev-vdW-DF2": 2.38}, {"member": "W", "r²SCAN+rVV10": 3.71, "PBEsol": 3.6, "rev-vdW-DF2": 3.47}, {"member": "Zn", "r²SCAN+rVV10": 0.8, "PBEsol": 0.78, "rev-vdW-DF2": 0.59}, {"member": "Zr", "r²SCAN+rVV10": 1.19, "PBEsol": 1.18, "rev-vdW-DF2": 1.19}], "agreement": {"margin": 0.04, "all methods": {"on_each_member's_sign": {"agree": 22, "disagree": 0}, "on_each_pair's_order": {"agree": 213, "disagree": 9, "too_close_to_tell": 9}}, "PBEsol against r²SCAN+rVV10": {"on_each_member's_sign": {"agree": 22, "disagree": 0}, "on_each_pair's_order": {"agree": 213, "disagree": 9, "too_close_to_tell": 9}, "mean_difference": 0.13, "mean_absolute_difference_as_percent_of_the_mean_size": 7.7, "mean_absolute_difference_in_changes_between_members_as_percent_of_their_mean_size": 19.2}, "rev-vdW-DF2 against r²SCAN+rVV10": {"on_each_member's_sign": {"agree": 22, "disagree": 0}, "on_each_pair's_order": {"agree": 214, "disagree": 7, "too_close_to_tell": 10}, "mean_difference": -0.00227, "mean_absolute_difference_as_percent_of_the_mean_size": 7.3, "mean_absolute_difference_in_changes_between_members_as_percent_of_their_mean_size": 18.5}}}, {"quantity": "layer 2's energy per atom over the bulk metal, in eV", "methods_and_checks": ["Slab DFT in our DFT code, on pseudomorphic layers in the face's smallest cell, whose stacking r²SCAN+rVV10 chose and each method relaxed (VASP's values are single points). A negative first layer wets. This method missed our own mark against measurements. In r²SCAN+rVV10 the first layer's sign gave the observed growth in 29 of 35 pairs, and wrongly said 'wets' in 1 and 'does not wet' in 5, while guessing that metals alone are wetted gets 29. Most of the latter misses are cobalt's. Real growth needn't be in equilibrium, and no nitride or carbide was among those pairs. On twelve of their own faces, metals' layers, which should be zero, were within 0.04 eV of it (about 1% of their cohesive energies). The smallest cell can hold a layer that isn't stable. "], "members": [{"member": "Al", "note": "Its own record lists doubts.", "r²SCAN+rVV10": 0.14, "PBEsol": 0.12, "rev-vdW-DF2": 0.12}, {"member": "Au", "r²SCAN+rVV10": 0.01, "PBEsol": -0.06, "rev-vdW-DF2": 0.02}, {"member": "Co", "r²SCAN+rVV10": -0.53, "PBEsol": -0.59, "rev-vdW-DF2": -0.53}, {"member": "Cu", "r²SCAN+rVV10": -0.36, "PBEsol": -0.35, "rev-vdW-DF2": -0.26}, {"member": "Fe", "r²SCAN+rVV10": -0.29, "PBEsol": -0.4, "rev-vdW-DF2": -0.37}, {"member": "Hf", "r²SCAN+rVV10": -0.26, "PBEsol": -0.32, "rev-vdW-DF2": -0.29}, {"member": "Ir", "note": "Its own record lists doubts.", "r²SCAN+rVV10": -0.13, "PBEsol": -0.25, "rev-vdW-DF2": -0.28}, {"member": "Mg", "r²SCAN+rVV10": 0.11, "PBEsol": 0.11, "rev-vdW-DF2": 0.13}, {"member": "Mo", "r²SCAN+rVV10": -0.16, "PBEsol": -0.26, "rev-vdW-DF2": -0.19}, {"member": "Nb", "note": "Its own record lists doubts.", "r²SCAN+rVV10": -0.04, "PBEsol": -0.06, "rev-vdW-DF2": -0.06}, {"member": "Ni", "note": "Its own record lists doubts.", "r²SCAN+rVV10": -0.11, "PBEsol": -0.25, "rev-vdW-DF2": -0.21}, {"member": "Os", "r²SCAN+rVV10": -0.92, "PBEsol": -1.04, "rev-vdW-DF2": -0.99}, {"member": "Pt", "note": "Its own record lists doubts.", "r²SCAN+rVV10": 0.14, "PBEsol": -0.05, "rev-vdW-DF2": -0.03}, {"member": "Re", "r²SCAN+rVV10": -1.56, "PBEsol": -1.57, "rev-vdW-DF2": -1.47}, {"member": "Rh", "r²SCAN+rVV10": -0.2, "PBEsol": -0.08, "rev-vdW-DF2": -0.08}, {"member": "Ru", "note": "Its own record lists doubts.", "r²SCAN+rVV10": -0.38, "PBEsol": -0.64, "rev-vdW-DF2": -0.59}, {"member": "Ta", "r²SCAN+rVV10": -0.08, "PBEsol": -0.12, "rev-vdW-DF2": -0.13}, {"member": "Ti", "r²SCAN+rVV10": -0.2, "PBEsol": -0.45, "rev-vdW-DF2": -0.42}, {"member": "V", "note": "Its own record lists doubts.", "r²SCAN+rVV10": 0.08, "PBEsol": -0.52, "rev-vdW-DF2": -0.42}, {"member": "W", "r²SCAN+rVV10": 0.09, "PBEsol": -0.04, "rev-vdW-DF2": 0.0}, {"member": "Zn", "r²SCAN+rVV10": 0.13, "PBEsol": 0.12, "rev-vdW-DF2": 0.19}, {"member": "Zr", "r²SCAN+rVV10": -0.18, "PBEsol": -0.25, "rev-vdW-DF2": -0.23}], "agreement": {"margin": 0.04, "all methods": {"on_each_member's_sign": {"agree": 17, "disagree": 2, "too_close_to_tell": 3}, "on_each_pair's_order": {"agree": 172, "disagree": 22, "too_close_to_tell": 37}}, "PBEsol against r²SCAN+rVV10": {"on_each_member's_sign": {"agree": 17, "disagree": 2, "too_close_to_tell": 3}, "on_each_pair's_order": {"agree": 175, "disagree": 19, "too_close_to_tell": 37}, "mean_difference": -0.102, "mean_absolute_difference_as_percent_of_the_mean_size": 41.1, "mean_absolute_difference_in_changes_between_members_as_percent_of_their_mean_size": 36.0}, "rev-vdW-DF2 against r²SCAN+rVV10": {"on_each_member's_sign": {"agree": 17, "disagree": 1, "too_close_to_tell": 4}, "on_each_pair's_order": {"agree": 177, "disagree": 21, "too_close_to_tell": 33}, "mean_difference": -0.0632, "mean_absolute_difference_as_percent_of_the_mean_size": 35.9, "mean_absolute_difference_in_changes_between_members_as_percent_of_their_mean_size": 36.8}}}]}